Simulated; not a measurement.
{"formula": "CsGeH3", "space_group": "Pnma", "property": "Bader charges", "method": {"name": "r²SCAN, with Bader's analysis of the density", "program": "our DFT code", "known_error": "In our tests on over 100 crystals, our DFT code's and VASP's mean charges of an element differed by 0.01 e in the median, and by about 0.3 e at most, in perchlorates, where our DFT code's match a calculation with all the electrons."}, "notes": ["A Bader charge is not an oxidation state: in a salt it's usually smaller, and in an alloy it also counts how the atoms share the space.", "Our own script averages the atoms' charges, and gives any maximum of the density on a bond between two like atoms of a non-metal or metalloid to those atoms.", "The remaining notes are on the crystal's structure and ground state.", "The gap in r²SCAN is typically 20 to 30% too narrow, by our tests."], "values": {"mean_charges_e": {"Cs": 0.82, "Ge": 0.54, "H": -0.45}, "mean_basin_volumes_Å3": {"Cs": 40.4, "Ge": 28.8, "H": 12.5}}, "structure": {"cell": {"a": 9.658, "b": 5.963, "c": 7.529}, "sites": [["Cs", "4c", 0.1934, 0.25, 0.1575], ["Ge", "4c", 0.0459, 0.25, 0.6547], ["H", "4c", 0.3828, 0.25, 0.8112], ["H", "8d", 0.0696, 0.0574, 0.8002]], "relaxed_in": "r²SCAN", "starting_structure": "a guess, made by putting other elements into another crystal's structure, and relaxing or resizing it with learned potentials"}, "ground_state": {"method": "r²SCAN", "program": "our DFT code", "energy_above_hull_meV_per_atom": 0, "magnetic_order": "none"}, "run_times": {"this_property": ["Our DFT code, r²SCAN single point with Bader charges (20 atoms, 90 k-points): 27 s on 4 vCPUs (Intel Xeon)."]}}